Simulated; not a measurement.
{"series": "Wet etching by HF with acetic acid, with 3 further water molecules: Si(OH)–NHSiH₃, with OH or NHSiH₃ on the centre", "what_changes": "the number of NHSiH₃ groups on the centre", "about": "These values are gathered from the members' own records, and the series may have further members that aren't given here. A pair of members is compared in the methods that have both. The methods disagree on it if two put it in opposite orders, each by more than any stated margin, and it's otherwise too close to tell if one is within that margin. Signs are counted likewise. A percentage is null where the mean size is within the margin. Agreement between methods doesn't show that they're right.", "quantities": [{"quantity": "the free-energy barrier at 25 °C, in kJ/mol, as the largest rise from the separate reactants, their complex or an intermediate", "methods_and_checks": ["Each cluster is a free molecule, whose name gives the bond that breaks after a dash, or as atoms 1 and 2 of its SMILES, and one step's rate isn't a film's etch rate. The functionals' values are def2-TZVPD single points by PySCF 2.15.1, in SMD water unless another continuum is named, on B3LYP-D4's structures, which a learned potential proposed, and with B3LYP-D4's vibrations. Any CCSD(T) is Psi4 1.11's DLPNO, with MP2's correction to the basis limit and ωB97M-V's solvation. The separate reactants are the cluster alone, and the etchant with its waters, each at 1 mol/L but for water, which is pure. Every method's barrier is along the path whose top is the lowest found by ωB97M-V, though it may start from a minimum beside that path, and every method's highest free energy is on that same path, which needn't be the lowest by the other methods. These calculations missed their check against measurements. ωB97M-V's barriers are 13 kJ/mol (17%) off on average for molecules in water, and order 49 of 53 clearly different pairs rightly, but its differences are about as far off as the measured ones are large. Against films' etch rates it's 27 kJ/mol (30%) off for Si, Ge and their compounds, and 44 (54%) too low for metals' oxides. It orders only 24 of 35 clear pairs of films rightly, and wrongly makes nitride faster than silica in dilute HF, and Ge slower than Si in H₂O₂.", "The etchant's parts start together, and the cost of bringing them together from a dilute bath is left out."], "members": [{"member": "Si(OH)₃–NHSiH₃", "note": "Associative. Its zero leaves out the coming together of C₂H₄O₂ and HF from a dilute bath, whose free energy is +5 kJ/mol by ωB97M-V at 1 mol/L, from three waters round each.", "ωB97M-V": 36.2, "PBE0-D3(BJ)": 36.8, "r²SCAN-D4": 30.0, "LC-ωPBE-D3(BJ)": 36.3, "ωB97M-V in C-PCM": 37.7}, {"member": "Si(NHSiH₃)₂(OH)–NHSiH₃", "note": "Associative. Its zero leaves out the coming together of C₂H₄O₂ and HF from a dilute bath, whose free energy is +5 kJ/mol by ωB97M-V at 1 mol/L, from three waters round each.", "ωB97M-V": 32.2, "PBE0-D3(BJ)": 42.1, "r²SCAN-D4": 32.9, "LC-ωPBE-D3(BJ)": 36.9, "ωB97M-V in C-PCM": 43.1}], "agreement": {"margin": 4.0, "all methods": {"on_each_member's_sign": {"agree": 2, "disagree": 0}, "on_each_pair's_order": {"agree": 0, "disagree": 0, "too_close_to_tell": 1}}, "PBE0-D3(BJ) against ωB97M-V": {"on_each_member's_sign": {"agree": 2, "disagree": 0}, "on_each_pair's_order": {"agree": 0, "disagree": 0, "too_close_to_tell": 1}, "mean_difference": 5.25, "mean_absolute_difference_as_percent_of_the_mean_size": 15.4, "mean_absolute_difference_in_changes_between_members_as_percent_of_their_mean_size": null}, "r²SCAN-D4 against ωB97M-V": {"on_each_member's_sign": {"agree": 2, "disagree": 0}, "on_each_pair's_order": {"agree": 0, "disagree": 0, "too_close_to_tell": 1}, "mean_difference": -2.75, "mean_absolute_difference_as_percent_of_the_mean_size": 10.1, "mean_absolute_difference_in_changes_between_members_as_percent_of_their_mean_size": null}, "LC-ωPBE-D3(BJ) against ωB97M-V": {"on_each_member's_sign": {"agree": 2, "disagree": 0}, "on_each_pair's_order": {"agree": 0, "disagree": 0, "too_close_to_tell": 1}, "mean_difference": 2.4, "mean_absolute_difference_as_percent_of_the_mean_size": 7.0, "mean_absolute_difference_in_changes_between_members_as_percent_of_their_mean_size": null}, "ωB97M-V in C-PCM against ωB97M-V": {"on_each_member's_sign": {"agree": 2, "disagree": 0}, "on_each_pair's_order": {"agree": 0, "disagree": 0, "too_close_to_tell": 1}, "mean_difference": 6.2, "mean_absolute_difference_as_percent_of_the_mean_size": 18.1, "mean_absolute_difference_in_changes_between_members_as_percent_of_their_mean_size": null}}}, {"quantity": "the path's highest free energy above the separate reactants at 25 °C, in kJ/mol", "methods_and_checks": ["Each cluster is a free molecule, whose name gives the bond that breaks after a dash, or as atoms 1 and 2 of its SMILES, and one step's rate isn't a film's etch rate. The functionals' values are def2-TZVPD single points by PySCF 2.15.1, in SMD water unless another continuum is named, on B3LYP-D4's structures, which a learned potential proposed, and with B3LYP-D4's vibrations. Any CCSD(T) is Psi4 1.11's DLPNO, with MP2's correction to the basis limit and ωB97M-V's solvation. The separate reactants are the cluster alone, and the etchant with its waters, each at 1 mol/L but for water, which is pure. Every method's barrier is along the path whose top is the lowest found by ωB97M-V, though it may start from a minimum beside that path, and every method's highest free energy is on that same path, which needn't be the lowest by the other methods. These calculations missed their check against measurements. ωB97M-V's barriers are 13 kJ/mol (17%) off on average for molecules in water, and order 49 of 53 clearly different pairs rightly, but its differences are about as far off as the measured ones are large. Against films' etch rates it's 27 kJ/mol (30%) off for Si, Ge and their compounds, and 44 (54%) too low for metals' oxides. It orders only 24 of 35 clear pairs of films rightly, and wrongly makes nitride faster than silica in dilute HF, and Ge slower than Si in H₂O₂.", "The etchant's parts start together, and the cost of bringing them together from a dilute bath is left out."], "members": [{"member": "Si(OH)₃–NHSiH₃", "ωB97M-V": 36.2, "PBE0-D3(BJ)": 36.8, "r²SCAN-D4": 30.0, "LC-ωPBE-D3(BJ)": 36.3, "ωB97M-V in C-PCM": 37.7}, {"member": "Si(NHSiH₃)₂(OH)–NHSiH₃", "ωB97M-V": 32.2, "PBE0-D3(BJ)": 42.1, "r²SCAN-D4": 32.9, "LC-ωPBE-D3(BJ)": 36.9, "ωB97M-V in C-PCM": 43.1}], "agreement": {"margin": 4.0, "all methods": {"on_each_member's_sign": {"agree": 2, "disagree": 0}, "on_each_pair's_order": {"agree": 0, "disagree": 0, "too_close_to_tell": 1}}, "PBE0-D3(BJ) against ωB97M-V": {"on_each_member's_sign": {"agree": 2, "disagree": 0}, "on_each_pair's_order": {"agree": 0, "disagree": 0, "too_close_to_tell": 1}, "mean_difference": 5.25, "mean_absolute_difference_as_percent_of_the_mean_size": 15.4, "mean_absolute_difference_in_changes_between_members_as_percent_of_their_mean_size": null}, "r²SCAN-D4 against ωB97M-V": {"on_each_member's_sign": {"agree": 2, "disagree": 0}, "on_each_pair's_order": {"agree": 0, "disagree": 0, "too_close_to_tell": 1}, "mean_difference": -2.75, "mean_absolute_difference_as_percent_of_the_mean_size": 10.1, "mean_absolute_difference_in_changes_between_members_as_percent_of_their_mean_size": null}, "LC-ωPBE-D3(BJ) against ωB97M-V": {"on_each_member's_sign": {"agree": 2, "disagree": 0}, "on_each_pair's_order": {"agree": 0, "disagree": 0, "too_close_to_tell": 1}, "mean_difference": 2.4, "mean_absolute_difference_as_percent_of_the_mean_size": 7.0, "mean_absolute_difference_in_changes_between_members_as_percent_of_their_mean_size": null}, "ωB97M-V in C-PCM against ωB97M-V": {"on_each_member's_sign": {"agree": 2, "disagree": 0}, "on_each_pair's_order": {"agree": 0, "disagree": 0, "too_close_to_tell": 1}, "mean_difference": 6.2, "mean_absolute_difference_as_percent_of_the_mean_size": 18.1, "mean_absolute_difference_in_changes_between_members_as_percent_of_their_mean_size": null}}}]}